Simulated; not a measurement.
{"material": "C2/m As₂Te₃(001) on Fm-3m HfO₂(111)", "family": "junctions of semiconductors and insulators", "design": {"substrate": "HfO2 Fm-3m", "film": "As2Te3", "fit": 1}, "method": "One abrupt interface between two stoichiometric slabs in vacuum, at 0 K, with the film strained to the substrate. Indices are on the axes of each space group's standard setting. Each crystal was relaxed beforehand in r²SCAN+rVV10 in VASP. The learned potential PET-MAD ranked its faces and endings, and with D3 chose the arrangement, and but for magnetic metals and some other magnets set the film's thinning and inner displacements and each slab's far face, which DFT holds as they are. r²SCAN+rVV10 in our DFT code (PAW, 480 eV, dipole correction) relaxed up to 6 Å on each side of the interface, and the same atoms of each slab alone, for up to three pairs of endings. The values are those of the pair with the highest work of separation less the cost of its two cuts, which is the potential's less what the bare slabs gain in DFT. Band edges are those of the unstrained bulk crystals in HSE06, plus any spin–orbit shift from r²SCAN in VASP, lined up by the atoms' potentials in each slab's middle, and followed to the interface along any field there.", "check_against_measurements": {"summary": "The valence offsets were compared with published measurements on 103 pairs, whatever face was measured, and the conduction offsets on 40, many of them derived from measured gaps. They were 0.91 and 0.93 eV off (root mean square). Half of the valence offsets were within 0.38 eV, but 19 missed by over 1 eV, and the worst by 3.9 eV. Sorted afterwards, those with a face that is said to be made neutral by a partly filled plane, or with a warning of a field, did no better than predicting no change, and those with a gap of over 6 eV were about 1.2 eV off. The work and the dipole are unchecked. About a fifth of the library was added after this comparison: most of its magnets, ordered alloys and semimetals, every crystal of over 24 atoms, and those with Pr, Nd or a noble gas.", "properties": {"valence offset": {"bar": "missed, with a mean error in a change of 0.92 eV, against a bar of 0.35 and 1.76 for predicting no change", "least_change_taken_as_resolved": "0.95 eV"}, "conduction offset": {"bar": "missed, with a mean error in a change of 0.70 eV, against a bar of 0.35 and 1.42 for predicting no change", "least_change_taken_as_resolved": "0.95 eV"}}}, "known_limit": "Our DFT code often warns that a k-mesh, which is shifted off Γ, lacks the crystal's symmetry. For 107 bulk crystals with that warning, the HSE06 gaps were within 0.1 eV of VASP's. Its effect on the slabs is untested.", "warnings": ["Spin–orbit coupling may close or invert As₂Te₃'s gap, which these edges don't allow for, so they may be out by a few tenths of an eV.", "Nothing tests how far the two crystals would react in time, or whether this interface could be grown. Other faces, endings or oxygen contents can give very different values."], "substrate": {"formula": "HfO2", "space_group": "Fm-3m", "lattice_lengths_A": [5.038, 5.038, 5.038], "face": "(111)", "cells_in_the_ending": 1, "outer_planes_before_relaxing": "O, Hf at 0.7 Å, O at 1.5 Å, O at 2.9 Å", "on_the_relaxed_bare_face": "each element's outermost atom lies at a depth of 0.0 Å for O and 0.8 Å for Hf", "hse06_gap_eV": 5.43, "r2scan_rvv10_gap_without_spin_orbit_coupling_eV": 4.29, "spin_orbit_coupling_included": true, "bare_ionisation_energy_eV": 7.86, "bare_electron_affinity_eV": 2.43}, "film": {"formula": "As2Te3", "space_group": "C2/m", "lattice_lengths_A": [14.653, 4.022, 10.022], "face": "(001)", "cells_in_the_ending": 1, "outer_planes_before_relaxing": "As, Te at 1.0 Å, Te at 1.5 Å, As at 3.0 Å", "on_the_relaxed_bare_face": "each element's outermost atom lies at a depth of 0.0 Å for As and 0.8 Å for Te", "note": "The lattice lengths are the unstrained crystal's, and the bare levels the strained film's.", "hse06_gap_eV": 0.67, "r2scan_rvv10_gap_without_spin_orbit_coupling_eV": 0.57, "spin_orbit_coupling_included": true, "bare_ionisation_energy_eV": 4.93, "bare_electron_affinity_eV": 4.26}, "fit": "3 cells of As₂Te₃(001) on 8 of HfO₂(111), with [1-30] along [2-31], in 87.9 Å² and 258 atoms; the film is strained by +2.3% and −2.8% in the plane and −0.6% along its normal", "values": {"valence_offset_eV": 3.07, "conduction_offset_eV": -1.69, "work_of_separation_J_per_m2": 0.35, "shortest_distance_across_A": 1.84, "interface_dipole_eV": 0.15, "alignment": "straddling (type I), with the lower conduction edge in As₂Te₃ and the higher valence edge in As₂Te₃"}, "standard_errors": {}, "definitions": {"valence_offset_eV": "The film's valence edge less the substrate's.", "conduction_offset_eV": "The film's conduction edge less the substrate's.", "work_of_separation_J_per_m2": "The energy to part the interface into two relaxed slabs, with the film still strained.", "shortest_distance_across_A": "The shortest distance between an atom of the substrate and one of the film.", "interface_dipole_eV": "How far joining raises the film's levels against the substrate's, from where a common vacuum level puts them."}, "search": ["the learned potential PET-MAD, with D3's dispersion, relaxed 32 placings, and has a work of separation of 0.47 J/m² for this one", "HfO₂ ends, before relaxing and in one cell of its face, in O, Hf at 0.7 Å, O at 1.5 Å, O at 2.9 Å", "As₂Te₃ ends, before relaxing and in one cell of its face, in As, Te at 1.0 Å, Te at 1.5 Å, As at 3.0 Å"], "other_endings": [], "bonding": "shortest distance across 1.84 Å (As–O, the film's atom first); contacts within 1.17 times their covalent radii and 0.7 Å of both atoms' shortest: As–O 1.1 per nm² at 1.84 Å, Te–Hf 1.1 per nm² at 3.05 Å, As–Hf 2.3 per nm² at 3.13–3.36 Å", "structure": {"cell_A": [[-1.781, 9.255, 0.0], [-8.906, -3.085, 0.0], [0.0, 0.0, 64.0]], "symbols": "O Hf O O Hf O O Hf O O Hf O O Hf O O Hf O O Hf O O Hf O O Hf O O Hf O O Hf O O Hf O O Hf O O Hf O O Hf O O Hf O O Hf O O Hf O O Hf O O Hf O O Hf O O Hf O O Hf O O Hf O O Hf O O Hf O O Hf O O Hf O O Hf O O Hf O O Hf O O Hf O O Hf O O Hf O O Hf O O Hf O O Hf O O Hf O O Hf O O Hf O O Hf O O Hf O O Hf O O Hf O O Hf O O Hf O O Hf O O Hf O O Hf O O Hf O O Hf O O Hf O O Hf O O Hf O O Hf O O Hf O As Te Te As Te Te As Te Te As As Te Te As Te Te As Te Te As As Te Te As Te Te As Te Te As As Te Te As Te Te As Te Te As As Te Te As Te Te As Te Te As As Te Te As Te Te As Te Te As As Te Te As Te Te As Te Te As As Te Te As Te Te As Te Te As As Te Te As Te Te As Te Te As", "substrate_atoms": 168, "positions_from_the_learned_potential_A": [[-7.12, 2.06, 7.21], [-7.13, -0.01, 8.01], [-5.34, 1.03, 8.74], [-7.12, -0.0, 10.14], [-5.35, 1.03, 10.88], [-7.12, 2.06, 11.61], [-5.34, 1.03, 13.08], [-7.12, 2.06, 13.81], [-7.12, -0.0, 14.53], [-7.12, 2.06, 15.99], [-7.12, -0.0, 16.72], [-5.34, 1.03, 17.44], [-7.12, -0.0, 18.9], [-5.34, 1.03, 19.62], [-7.12, 2.06, 20.35], [-5.35, 1.08, 21.85], [-7.12, 2.06, 22.52], [-7.09, -0.01, 23.3], [-7.14, 2.07, 24.66], [-7.14, 0.01, 25.42], [-5.36, 1.11, 26.16], [-8.9, 5.14, 7.21], [-8.91, 3.08, 8.01], [-7.12, 4.11, 8.74], [-8.91, 3.08, 10.14], [-7.13, 4.11, 10.88], [-8.91, 5.14, 11.61], [-7.12, 4.11, 13.08], [-8.91, 5.14, 13.81], [-8.91, 3.09, 14.53], [-8.91, 5.14, 15.99], [-8.91, 3.09, 16.72], [-7.12, 4.11, 17.44], [-8.91, 3.09, 18.9], [-7.12, 4.11, 19.62], [-8.91, 5.14, 20.35], [-7.11, 4.1, 21.84], [-8.92, 5.12, 22.51], [-8.93, 3.08, 23.27], [-8.87, 5.09, 24.7], [-8.83, 3.07, 25.4], [-7.07, 4.11, 26.21], [-3.56, 2.06, 7.21], [-3.57, -0.01, 8.01], [-1.78, 1.03, 8.74], [-3.56, -0.0, 10.14], [-1.79, 1.03, 10.88], [-3.56, 2.06, 11.61], [-1.78, 1.03, 13.08], [-3.56, 2.06, 13.81], [-3.56, 0.0, 14.53], [-3.56, 2.06, 15.99], [-3.56, -0.0, 16.72], [-1.78, 1.03, 17.44], [-3.56, -0.0, 18.9], [-1.78, 1.03, 19.62], [-3.56, 2.06, 20.35], [-1.76, 1.02, 21.84], [-3.55, 2.08, 22.52], [-3.58, 0.03, 23.26], [-3.51, 2.05, 24.7], [-3.6, 0.08, 25.39], [-1.74, 1.01, 26.21], [-5.34, 5.14, 7.21], [-5.35, 3.08, 8.01], [-3.56, 4.11, 8.74], [-5.34, 3.08, 10.14], [-3.57, 4.11, 10.88], [-5.34, 5.14, 11.61], [-3.56, 4.11, 13.08], [-5.34, 5.14, 13.81], [-5.34, 3.09, 14.53], [-5.34, 5.14, 15.99], [-5.34, 3.09, 16.72], [-3.56, 4.11, 17.44], [-5.34, 3.09, 18.9], [-3.56, 4.11, 19.62], [-5.34, 5.14, 20.35], [-3.58, 4.11, 21.8], [-5.34, 5.16, 22.54], [-5.31, 3.2, 23.39], [-5.33, 5.44, 24.81], [-5.34, 3.12, 25.46], [-3.58, 4.09, 26.18], [-5.34, -1.03, 7.21], [-7.13, 6.16, 8.01], [-5.34, 7.2, 8.74], [-7.12, 6.17, 10.14], [-5.35, 7.2, 10.88], [-5.34, -1.03, 11.61], [-5.34, 7.2, 13.08], [-5.34, -1.03, 13.81], [-7.12, 6.17, 14.53], [-5.34, -1.03, 15.99], [-7.12, 6.17, 16.72], [-5.34, 7.2, 17.44], [-7.12, 6.17, 18.9], [-5.34, 7.2, 19.62], [-5.34, -1.03, 20.35], [-5.33, 7.19, 21.86], [-5.35, -1.02, 22.54], [-7.16, 6.16, 23.26], [-5.3, -1.06, 24.7], [-7.23, 6.16, 25.38], [-5.8, 7.57, 26.7], [-8.9, -1.03, 7.21], [-1.78, 9.25, 8.01], [-7.12, -2.06, 8.74], [-1.78, 9.25, 10.14], [-7.13, -2.06, 10.88], [-8.91, -1.03, 11.61], [-7.12, -2.06, 13.08], [-8.91, -1.03, 13.81], [-0.0, 0.0, 14.53], [-8.91, -1.03, 15.99], [-0.0, 0.0, 16.72], [-7.12, -2.06, 17.44], [-0.0, 0.0, 18.9], [-7.12, -2.06, 19.62], [-8.91, -1.03, 20.35], [-7.17, -2.07, 21.85], [-8.9, -1.03, 22.52], [-1.85, 9.18, 23.38], [-8.91, -1.01, 24.67], [-1.83, 9.23, 25.45], [-7.21, -2.11, 26.17], [-1.78, 5.14, 7.21], [-1.78, 3.08, 8.01], [-8.9, 1.03, 8.74], [-1.78, 3.08, 10.14], [-8.91, 1.03, 10.88], [-1.78, 5.14, 11.61], [-8.91, 1.03, 13.08], [-1.78, 5.14, 13.81], [-1.78, 3.09, 14.53], [-1.78, 5.14, 15.99], [-1.78, 3.09, 16.72], [-8.91, 1.03, 17.44], [-1.78, 3.09, 18.9], [-8.91, 1.03, 19.62], [-1.78, 5.14, 20.35], [-8.87, 1.01, 21.83], [-1.76, 5.13, 22.47], [-1.79, 3.11, 23.27], [-1.7, 5.1, 24.74], [-1.74, 3.03, 25.39], [-8.82, 1.0, 26.24], [-3.56, 8.23, 7.21], [-3.57, 6.16, 8.01], [-1.78, 7.2, 8.74], [-3.56, 6.17, 10.14], [-1.79, 7.2, 10.88], [-3.56, 8.23, 11.61], [-1.78, 7.2, 13.08], [-3.56, 8.23, 13.81], [-3.56, 6.17, 14.53], [-3.56, 8.23, 15.99], [-3.56, 6.17, 16.72], [-1.78, 7.2, 17.44], [-3.56, 6.17, 18.9], [-1.78, 7.2, 19.62], [-3.56, 8.23, 20.35], [-1.79, 7.22, 21.8], [-3.58, 8.22, 22.54], [-3.47, 6.12, 23.27], [-3.77, 8.09, 24.8], [-3.37, 6.06, 25.36], [-1.78, 7.21, 26.19], [-6.97, -1.1, 56.79], [-6.43, 3.96, 55.99], [-8.24, 0.81, 55.35], [-4.26, 3.58, 54.04], [-5.52, 1.42, 52.92], [-5.57, 5.44, 52.29], [-6.81, 3.26, 51.18], [-8.17, 0.98, 49.73], [-4.62, 2.98, 49.28], [-5.84, 0.89, 48.26], [-5.67, 5.23, 47.0], [-6.9, 3.13, 46.0], [-8.68, -0.0, 45.54], [-4.69, 2.85, 44.07], [-5.95, 0.69, 42.96], [-5.96, 4.74, 42.38], [-7.21, 2.58, 41.25], [-8.56, 0.3, 39.8], [-5.01, 2.3, 39.35], [-6.23, 0.2, 38.33], [-6.06, 4.54, 37.07], [-7.29, 2.45, 36.06], [-3.73, 4.46, 35.61], [-5.09, 2.16, 34.14], [-6.33, 0.0, 33.08], [-6.42, 4.07, 32.44], [-7.65, 1.89, 31.33], [-8.91, -0.52, 30.02], [-5.41, 1.67, 29.5], [-6.71, -0.38, 28.55], [-5.18, 6.1, 56.79], [-2.87, 1.91, 55.99], [-4.68, -1.25, 55.35], [-0.7, 1.52, 54.04], [-1.95, -0.64, 52.92], [-2.0, 3.38, 52.29], [-3.25, 1.21, 51.18], [-4.61, -1.08, 49.73], [-1.05, 0.93, 49.28], [-4.06, 8.08, 48.26], [-2.11, 3.17, 47.0], [-3.33, 1.07, 46.0], [-6.9, 7.2, 45.54], [-1.13, 0.79, 44.07], [-4.17, 7.89, 42.96], [-2.39, 2.69, 42.38], [-3.64, 0.52, 41.25], [-6.78, 7.49, 39.8], [-1.45, 0.24, 39.35], [-4.45, 7.4, 38.33], [-2.5, 2.49, 37.07], [-3.73, 0.39, 36.06], [-9.08, -0.68, 35.61], [-1.52, 0.11, 34.14], [-4.55, 7.18, 33.05], [-2.76, 1.92, 32.45], [-4.06, -0.16, 31.29], [-7.31, 6.78, 29.69], [-1.94, -0.51, 29.3], [-5.07, 6.8, 28.18], [-1.62, 4.04, 56.79], [-9.99, 6.02, 55.99], [-2.9, 5.95, 55.35], [-7.82, 5.63, 54.04], [-9.08, 3.47, 52.92], [-7.35, -1.76, 52.29], [-10.37, 5.32, 51.18], [-2.83, 6.12, 49.73], [-8.18, 5.04, 49.28], [-9.4, 2.94, 48.26], [-7.45, -1.97, 47.0], [-10.46, 5.19, 46.0], [-3.34, 5.14, 45.54], [-8.25, 4.9, 44.07], [-9.51, 2.74, 42.96], [-7.74, -2.45, 42.38], [-1.86, 7.72, 41.25], [-3.22, 5.44, 39.8], [-8.57, 4.36, 39.35], [-9.79, 2.26, 38.33], [-7.84, -2.66, 37.07], [-1.95, 7.59, 36.06], [-7.3, 6.52, 35.61], [-8.65, 4.22, 34.14], [-1.02, 5.16, 33.08], [-9.93, 6.09, 32.47], [-2.39, 6.95, 31.26], [-3.6, 4.6, 30.22], [-9.08, 3.43, 29.28], [-1.52, 4.35, 28.67]], "relaxed_positions_A": [[-7.12, 2.06, 7.21], [-7.13, -0.01, 8.01], [-5.34, 1.03, 8.74], [-7.12, -0.0, 10.14], [-5.35, 1.03, 10.88], [-7.12, 2.06, 11.61], [-5.34, 1.03, 13.08], [-7.12, 2.06, 13.81], [-7.12, 0.0, 14.53], [-7.12, 2.06, 15.99], [-7.12, 0.0, 16.72], [-5.34, 1.03, 17.44], [-7.12, 0.0, 18.9], [-5.34, 1.03, 19.62], [-7.12, 2.06, 20.35], [-5.35, 1.08, 21.81], [-7.15, 2.08, 22.56], [-7.04, 0.04, 23.35], [-7.31, 2.2, 24.69], [-7.14, -0.01, 25.46], [-5.42, 1.13, 26.05], [-8.9, 5.14, 7.21], [-8.91, 3.08, 8.01], [-7.12, 4.11, 8.74], [-8.91, 3.08, 10.14], [-7.13, 4.11, 10.88], [-8.91, 5.14, 11.61], [-7.12, 4.11, 13.08], [-8.91, 5.14, 13.81], [-8.91, 3.09, 14.53], [-8.91, 5.14, 15.99], [-8.91, 3.09, 16.72], [-7.12, 4.11, 17.44], [-8.91, 3.09, 18.9], [-7.12, 4.11, 19.62], [-8.91, 5.14, 20.35], [-7.01, 4.13, 21.83], [-8.92, 5.08, 22.55], [-8.93, 3.07, 22.86], [-8.79, 4.86, 24.72], [-8.78, 3.07, 25.9], [-6.95, 4.16, 26.35], [-3.56, 2.06, 7.21], [-3.57, -0.01, 8.01], [-1.78, 1.03, 8.74], [-3.56, -0.0, 10.14], [-1.79, 1.03, 10.88], [-3.56, 2.06, 11.61], [-1.78, 1.03, 13.08], [-3.56, 2.06, 13.81], [-3.56, 0.0, 14.53], [-3.56, 2.06, 15.99], [-3.56, 0.0, 16.72], [-1.78, 1.03, 17.44], [-3.56, 0.0, 18.9], [-1.78, 1.03, 19.62], [-3.56, 2.06, 20.35], [-1.74, 1.02, 21.88], [-3.57, 2.08, 22.55], [-3.6, 0.05, 23.25], [-3.48, 2.04, 24.72], [-3.6, 0.06, 25.38], [-1.72, 1.0, 26.19], [-5.34, 5.14, 7.21], [-5.35, 3.08, 8.01], [-3.56, 4.11, 8.74], [-5.34, 3.08, 10.14], [-3.57, 4.11, 10.88], [-5.34, 5.14, 11.61], [-3.56, 4.11, 13.08], [-5.34, 5.14, 13.81], [-5.34, 3.09, 14.53], [-5.34, 5.14, 15.99], [-5.34, 3.09, 16.72], [-3.56, 4.11, 17.44], [-5.34, 3.09, 18.9], [-3.56, 4.11, 19.62], [-5.34, 5.14, 20.35], [-3.62, 4.1, 21.78], [-5.33, 5.15, 22.55], [-5.32, 3.13, 23.41], [-5.32, 5.42, 24.75], [-5.34, 3.14, 25.46], [-3.54, 4.11, 26.09], [-5.34, -1.03, 7.21], [-7.13, 6.16, 8.01], [-5.34, 7.2, 8.74], [-7.12, 6.17, 10.14], [-5.35, 7.2, 10.88], [-5.34, -1.03, 11.61], [-5.34, 7.2, 13.08], [-5.34, -1.03, 13.81], [-7.12, 6.17, 14.53], [-5.34, -1.03, 15.99], [-7.12, 6.17, 16.72], [-5.34, 7.2, 17.44], [-7.12, 6.17, 18.9], [-5.34, 7.2, 19.62], [-5.34, -1.03, 20.35], [-5.31, 7.17, 21.89], [-5.36, -1.01, 22.57], [-7.22, 6.17, 23.25], [-5.27, -1.1, 24.69], [-7.22, 6.12, 25.36], [-5.82, 7.6, 26.68], [-8.9, -1.03, 7.21], [-1.78, 9.25, 8.01], [-7.12, -2.06, 8.74], [-1.78, 9.25, 10.14], [-7.13, -2.06, 10.88], [-8.91, -1.03, 11.61], [-7.12, -2.06, 13.08], [-8.91, -1.03, 13.81], [0.0, 0.0, 14.53], [-8.91, -1.03, 15.99], [0.0, 0.0, 16.72], [-7.12, -2.06, 17.44], [0.0, 0.0, 18.9], [-7.12, -2.06, 19.62], [-8.91, -1.03, 20.35], [-7.18, -2.03, 21.83], [-8.89, -1.04, 22.54], [-1.78, 9.14, 23.42], [-8.93, -0.99, 24.63], [-1.85, 9.21, 25.47], [-7.22, -2.16, 26.05], [-1.78, 5.14, 7.21], [-1.78, 3.08, 8.01], [-8.9, 1.03, 8.74], [-1.78, 3.08, 10.14], [-8.91, 1.03, 10.88], [-1.78, 5.14, 11.61], [-8.91, 1.03, 13.08], [-1.78, 5.14, 13.81], [-1.78, 3.09, 14.53], [-1.78, 5.14, 15.99], [-1.78, 3.09, 16.72], [-8.91, 1.03, 17.44], [-1.78, 3.09, 18.9], [-8.91, 1.03, 19.62], [-1.78, 5.14, 20.35], [-8.85, 0.91, 21.81], [-1.72, 5.13, 22.49], [-1.84, 3.17, 23.28], [-1.52, 5.18, 24.79], [-1.72, 3.05, 25.42], [-8.76, 0.9, 26.33], [-3.56, 8.23, 7.21], [-3.57, 6.16, 8.01], [-1.78, 7.2, 8.74], [-3.56, 6.17, 10.14], [-1.79, 7.2, 10.88], [-3.56, 8.23, 11.61], [-1.78, 7.2, 13.08], [-3.56, 8.23, 13.81], [-3.56, 6.17, 14.53], [-3.56, 8.23, 15.99], [-3.56, 6.17, 16.72], [-1.78, 7.2, 17.44], [-3.56, 6.17, 18.9], [-1.78, 7.2, 19.62], [-3.56, 8.23, 20.35], [-1.87, 7.27, 21.76], [-3.56, 8.21, 22.56], [-3.4, 6.08, 23.29], [-3.78, 8.08, 24.76], [-3.31, 6.06, 25.36], [-1.83, 7.26, 26.24], [-6.85, -1.26, 56.71], [-6.31, 3.8, 55.91], [-8.12, 0.64, 55.27], [-4.14, 3.41, 53.95], [-5.4, 1.25, 52.84], [-5.45, 5.27, 52.21], [-6.7, 3.1, 51.1], [-8.05, 0.81, 49.64], [-4.5, 2.82, 49.19], [-5.72, 0.72, 48.18], [-5.55, 5.06, 46.91], [-6.78, 2.97, 45.91], [-8.57, -0.16, 45.45], [-4.58, 2.68, 43.99], [-5.83, 0.52, 42.88], [-5.84, 4.58, 42.3], [-7.09, 2.42, 41.17], [-8.45, 0.13, 39.71], [-4.89, 2.14, 39.26], [-6.11, 0.04, 38.24], [-5.95, 4.38, 36.98], [-7.17, 2.28, 35.98], [-3.62, 4.3, 35.52], [-4.97, 2.0, 34.06], [-6.23, -0.15, 32.95], [-6.3, 3.89, 32.36], [-7.46, 1.68, 31.29], [-8.76, -0.74, 30.03], [-5.24, 1.51, 29.41], [-6.58, -0.55, 28.49], [-5.07, 5.94, 56.71], [-2.75, 1.74, 55.91], [-4.56, -1.41, 55.27], [-0.58, 1.36, 53.95], [-1.84, -0.81, 52.84], [-1.89, 3.22, 52.21], [-3.13, 1.04, 51.1], [-4.49, -1.24, 49.64], [-0.94, 0.76, 49.19], [-3.94, 7.92, 48.18], [-1.99, 3.01, 46.91], [-3.22, 0.91, 45.91], [-6.78, 7.03, 45.45], [-1.01, 0.63, 43.99], [-4.05, 7.72, 42.88], [-2.28, 2.52, 42.3], [-3.53, 0.36, 41.17], [-6.67, 7.33, 39.71], [-1.33, 0.08, 39.26], [-4.33, 7.24, 38.24], [-2.38, 2.32, 36.98], [-3.61, 0.23, 35.98], [-8.96, -0.85, 35.52], [-1.41, -0.06, 34.06], [-4.4, 6.99, 32.94], [-2.64, 1.77, 32.34], [-3.89, -0.28, 31.15], [-7.18, 6.58, 29.59], [-1.81, -0.64, 29.26], [-4.95, 6.73, 28.06], [-1.5, 3.88, 56.71], [-9.87, 5.86, 55.91], [-2.78, 5.78, 55.27], [-7.7, 5.47, 53.95], [-8.96, 3.31, 52.84], [-7.23, -1.92, 52.21], [-10.26, 5.16, 51.1], [-2.71, 5.96, 49.64], [-8.06, 4.88, 49.19], [-9.28, 2.78, 48.18], [-7.33, -2.14, 46.91], [-10.34, 5.02, 45.91], [-3.22, 4.98, 45.45], [-8.14, 4.74, 43.99], [-9.39, 2.58, 42.88], [-7.62, -2.62, 42.3], [-1.75, 7.56, 41.17], [-3.1, 5.27, 39.71], [-8.46, 4.19, 39.26], [-9.68, 2.1, 38.24], [-7.73, -2.82, 36.98], [-1.83, 7.43, 35.98], [-7.18, 6.35, 35.52], [-8.53, 4.06, 34.06], [-0.86, 4.96, 32.97], [-9.81, 5.89, 32.38], [-2.3, 6.74, 31.25], [-3.57, 4.46, 30.14], [-9.01, 3.13, 28.94], [-1.5, 4.02, 28.63]], "largest_force_eV_per_A": 0.061}, "run_times": ["structure search with the learned potential PET-MAD and D3 (258 atoms): 1,119 s on 16 vCPUs (AMD EPYC).", "r²SCAN+rVV10 potentials and edges of a bulk crystal in our DFT code, 2 runs (3 to 10 atoms): 6 to 7 s each on 16 vCPUs (AMD EPYC, Intel Xeon).", "HSE06 band edges of a bulk crystal in our DFT code, 2 runs (3 to 10 atoms): 8 to 19 s each on 16 vCPUs (AMD EPYC, Intel Xeon).", "r²SCAN+rVV10 relaxation of a slab in our DFT code, 4 runs (90 to 258 atoms): 128 to 3,710 s each on 16 vCPUs (AMD EPYC, Intel Xeon).", "r²SCAN+rVV10 single point of a slab in our DFT code, 3 runs (90 to 258 atoms): 95 to 403 s each on 16 vCPUs (AMD EPYC)."]}